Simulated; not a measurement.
{"formula": "YNi2Al10", "space_group": "Cmcm", "property": "orbital make-up of the electronic states", "method": {"name": "r²SCAN, with Löwdin's projections of the states", "program": "our DFT code", "known_error": "In our tests on 61 crystals, our DFT code and VASP agreed within 0.05 eV on a centre and 1 point on a share nine times in ten, but another choice of orbitals often changes a share by 10 to 60% of itself, and typically moves a centre by 0.1 eV, or by 0.3 for an early metal's d and 0.7 for a metal's p."}, "notes": ["Our DFT code projects the states on free atoms' orbitals, made orthogonal by Löwdin's method, and our own script averages over energy, so counts and shares are approximate.", "A shell's centre is the mean energy of the middle 80% of its filled states, over all its element's atoms, and its marks are the means around their 10% and 90% points. Its count includes its share of the bonds, so a formally empty shell has one too.", "Energies are from the Fermi level, and states are counted down to −12 eV, or −17 for Y 4d and Al 3p. A shell may have gaps between its marks, so its centre is a mean and needn't be a level. Weight in a distant band can pull a mark far out, and the centre too.", "Densities of states are of both spins, and are converged to about 5%, except beside narrow peaks and in dips. Those at the Fermi level are averaged over about 0.1 eV, so beside a steep edge they take in its tail.", "The rest of the states lies in shells that aren't named, such as most elements' outer s, or in no orbital, as between the atoms. Most metals' empty p shells aren't projected on, so their neighbours' counts and shares take in part of that weight.", "The d shell of Y is wide enough to take in part of the neighbours' states, so its weight in the filled states and at the Fermi level can be too high."], "structure": {"cell": {"a": 8.87, "b": 10.039, "c": 9.064}, "sites": [["Y", "4c", 0, 0.122, 0.25], ["Ni", "8d", 0.25, 0.25, 0], ["Al", "8e", 0.2226, 0, 0], ["Al", "8f", 0, 0.1603, 0.5991], ["Al", "8f", 0, 0.3816, 0.0603], ["Al", "8g", 0.1463, 0.6214, 0.25], ["Al", "8g", 0.2349, 0.3642, 0.25]], "relaxed_in": "r²SCAN", "starting_structure": "a guess, made by putting other elements into another crystal's structure, and relaxing or resizing it with learned potentials"}, "values": {"filled_shells": {"Y 4d": {"electrons_per_atom": 2.4, "centre_eV": -2.84, "lower_mark_eV": -6.7, "upper_mark_eV": -0.4}, "Ni 3d": {"electrons_per_atom": 8.9, "centre_eV": -2.89, "lower_mark_eV": -4.2, "upper_mark_eV": -1.7}, "Al 3p": {"electrons_per_atom": 2.2, "centre_eV": -4.55, "lower_mark_eV": -8.9, "upper_mark_eV": -1.2}}, "states_at_the_fermi_level_per_eV_per_atom": 0.45, "mean_states_per_eV_per_atom_in_ranges_from_the_fermi_level": {"−1.5 to 0 eV": 0.29, "−0.3 to 0 eV": 0.4, "0 to 0.3 eV": 0.48, "0 to 1.5 eV": 0.46}, "shares_at_the_fermi_level_percent": {"Al 3p": 41, "Ni 3d": 16, "Y 4d": 14, "the rest": 29}, "states_at_the_fermi_level_per_eV_per_atom_of_its_element": {"Y 4d": 0.81, "Ni 3d": 0.48, "Al 3p": 0.24}}, "ground_state": {"method": "r²SCAN", "program": "our DFT code", "energy_above_hull_meV_per_atom": 63, "magnetic_order": "none"}, "notes_on_the_results": {"notes": ["Within 1.5 eV of the Fermi level the density of states, per eV and atom and averaged over about 0.1 eV, is highest (0.51) at +0.40 eV. Within 1.5 eV of the Fermi level it is lowest (0.21) at −0.80 eV."]}, "run_times": {"this_property": ["Our DFT code, r²SCAN single point with density of states (26 atoms, 144 k-points, 800-point k-mesh for the density of states): 51 s on 16 vCPUs (AMD EPYC)."]}}